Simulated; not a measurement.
{"formula": "Ba3CdPtO6", "space_group": "R-3c", "property": "effective masses", "method": {"name": "r²SCAN without spin–orbit coupling or phonons, as the bare bands' conductivity masses, averaged over each edge's carriers at 300 K", "program": "The DFT code and BoltzTraP2 26.3.1"}, "notes": ["A carrier's mass is the harmonic mean over directions.", "The distance to the next band is the least at one k-point, among the states within 0.1 eV of the edge.", "A density-of-states mass gives the effective density of states at 300 K, and can lie under the conductivity mass where a band isn't parabolic.", "Spin–orbit coupling on its heavy atoms can change the masses markedly.", "Coordinates of k are in the reciprocal axes of the conventional cell.", "The remaining notes are on the crystal's structure and ground state.", "In our tests on compounds of Rh, Ir, Pd, Pt or Au with oxygen or a halogen, the gap in r²SCAN was typically 30 to 50% narrower than HSE06's, which may itself be too wide.", "With spin–orbit coupling a gap in r²SCAN is usually too narrow, so it needn't be nearer the real one than the gap without."], "caution": "Some of these results are doubtful; see the notes after them.", "structure": {"cell": {"a": 10.142, "c": 11.948}, "sites": [["Ba", "18e", 0.3609, 0, 0.25], ["Cd", "6a", 0, 0, 0.25], ["Pt", "6b", 0, 0, 0], ["O", "36f", 0.0164, 0.1668, 0.3937]], "relaxed_in": "r²SCAN", "starting_structure": "a guess, made by putting other elements into another crystal's structure, and relaxing or resizing it with learned potentials"}, "values": {"electron_mass_mₑ": 3.1, "electron_masses_by_direction_mₑ": {"in the ab plane": 3.6, "along c": 2.5}, "electron_density_of_states_mass_mₑ": 2.5, "effective_density_of_conduction_states_at_300_K_per_cm3": 1e+20, "conduction_bottom_at": "Γ", "distance_to_the_next_conduction_band_eV": 0.0, "hole_mass_mₑ": 2.5, "hole_masses_by_direction_mₑ": {"in the ab plane": 4.7, "along c": 1.3}, "hole_density_of_states_mass_mₑ": 5.3, "effective_density_of_valence_states_at_300_K_per_cm3": 3.1e+20, "valence_top_at": "zone-boundary point k = (0.5, 0.5, 0)", "distance_to_the_next_valence_band_eV": 0.0}, "ground_state": {"method": "r²SCAN", "program": "dft", "energy_above_hull_meV_per_atom": 0, "magnetic_order": "none"}, "notes_on_the_results": {"on_the_method": {"known_error": "We have no test on bands as narrow as its electrons', whose masses depend strongly on the functional, and whose real carriers often hop as small polarons."}}, "run_times": {"this_property": ["r²SCAN single point with band energies, 5 runs (22 atoms, 32 k-points): from 5 s (bands at 26 k-points) to 69 s (bands at 320 k-points) on 16 vCPUs, summing to 2.5 min.", "r²SCAN single point with band energies (22 atoms, 32 k-points, bands at 20 k-points): 25 s on 4 vCPUs (Intel Xeon).", "BoltzTraP2, band interpolation and Boltzmann transport (22 atoms, 10 bands, 437 irreducible k-points): 14 s on 4 vCPUs (Intel Xeon).", "Together these used 43 vCPU-minutes."]}}